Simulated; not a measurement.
{"title": "Ordered monolayers of R–COOH (R = ethyl) on bare Cu₂O(111)", "method": "Plane-wave PAW DFT in VASP 6.6.1, at 0 K with no vibrations. rev-vdW-DF2 relaxed the structures, and r²SCAN+rVV10, optB88-vdW and BEEF-vdW are single points on those. The three vdW-DFs use VASP's recommended PAW datasets at 500 eV, and r²SCAN+rVV10 harder ones at 600 eV. The single points have real-space projectors, a dipole correction and on a metal a finer mesh of k-points than the relaxations. Smearing is Gaussian, of 0.15 eV on a metal and otherwise 0.03, and energies are extrapolated to none. At each density, rigid molecules with extended chains were packed from random starts, the learned potential PET-MAD-S with D3 relaxed and varied the best of those, and DFT relaxed the lowest few. The free molecule is the lowest of up to four conformers, with its chain extended. A second search on the potential began from the lowest arrangements of the heads and their protons that it had found with ethyl tails.", "known_errors": "This kind of calculation missed our marks against measured monolayers, each of which was compared at its measured density, or else at the one with the lowest energy per molecule. For 33 layers the change of work function was off by 0.5 to 0.6 eV (69 to 87%, by the functional), mostly too negative, which is about as poor as guessing one value. Only 8 of those were measured from a clean face, and there rev-vdW-DF2 was off by 0.4 eV (56%). The tilts of 22 were off by 23° (109%), mostly too large. The thicknesses of 13 were off by 18%, and the densities of 18 by 19%, both mostly too small. The energies are unchecked. A second, harder search of 55 random layers found a packing over 0.1 eV lower for 3 of them, by up to 0.3 eV (16%). It moved their changes of work function, which depend strongly on the packing, by about 0.14 eV (12%) on average, and by up to 1.6 eV. Finer k-points moved 16 layers' energies by at most 0.02 eV (0.3% on average). The layer is a perfect crystal with at most three molecules in its cell, on a flat face. So small a cell can space the heads unevenly, which overstates a layer's crowding. A real layer has disordered chains, domains and pinholes, and may rebuild the face, as thiolates do on Cu, Ag and Au by binding adatoms. The search started from the stated form of the head, with acidic protons free to move, so another form may be lower. No barrier to forming the layer, or to its falling apart, was calculated. The energies leave out the entropy that a gas loses on binding, and any solvent, so they don't by themselves say which density forms. ", "face": {"name": "bare Cu₂O(111)", "made": "The slab was cut from the bulk crystal, with 4 trilayers, of which the lowest 2 are held. Its back is bare and relaxed. It keeps the lattice constants of r²SCAN+rVV10, and was relaxed again in each layer's own cell.", "reference": "In some cells the clean face takes another form, which in rev-vdW-DF2 lowers its energy by 0.13 eV per nm², and changes its work function by -0.13 eV. The energies and changes of work function all count from that form, whose gain per area and vacuum level are from runs in one such cell.", "caveat": "This is the stoichiometric face, whose singly bonded Cu have sunk sideways, 1.6 Å from their sites, and move easily. A face without them may be more stable, and wasn't tried."}, "molecule": {"formula": "C₃H₆O₂", "smiles": "OC(=O)CC", "R": "ethyl"}, "equation": "R–COOH → RCOO* + H*", "notation": "* marks what is on the face, and a negative energy is downhill from the clean face and the gas. The H* is on one of the face's anions. A tilt is from the face's normal, and the thickness runs from the clean face's highest atom to each molecule's highest, both other than H, and is averaged over the cell's molecules. The change of work function is that of the vacuum level over the face, against that under the slab. It leaves out band bending.", "layers": [{"molecules_per_nm²": 4.84, "area_per_molecule_Å²": 20.7, "molecules_in_the_cell": 3, "k_points": "2×3", "energy_of_the_equation_per_molecule_eV": {"rev-vdW-DF2": -1.38, "r²SCAN+rVV10": -1.52, "optB88-vdW": -1.56, "BEEF-vdW": -1.14}, "energy_per_area_in_rev-vdW-DF2_eV_per_nm²": -6.7, "change_of_work_function_eV": {"rev-vdW-DF2": -1.05, "r²SCAN+rVV10": -1.07, "optB88-vdW": -1.04, "BEEF-vdW": -0.9}, "thickness_Å": 4.4, "each_molecule's_bonds_to_the_face_Å": ["O–Cu 1.89", "none", "O–Cu 1.86, O–Cu 2.39"], "packings_relaxed_with_the_potential": 473, "DFT's_other_packings_above_it_eV_per_molecule": [0.0, 0.07, 0.11], "notes_on_the_results": {"doubts": ["Not every molecule has a bond to the face, going by distances.", "Protons moved as it relaxed. In each cell the molecules have given 2 to the face, where by the equation they give 3. The values are of the relaxed structure.", "One of the face's Cu has moved by 1.6 Å under the layer, and the values include that change of the face."]}}, {"molecules_per_nm²": 3.23, "area_per_molecule_Å²": 31.0, "molecules_in_the_cell": 1, "k_points": "3×3", "energy_of_the_equation_per_molecule_eV": {"rev-vdW-DF2": -1.64, "r²SCAN+rVV10": -1.75, "optB88-vdW": -1.76, "BEEF-vdW": -1.36}, "energy_per_area_in_rev-vdW-DF2_eV_per_nm²": -5.3, "change_of_work_function_eV": {"rev-vdW-DF2": -1.38, "r²SCAN+rVV10": -1.43, "optB88-vdW": -1.38, "BEEF-vdW": -1.28}, "thickness_Å": 3.6, "each_molecule's_bonds_to_the_face_Å": ["O–Cu 1.87"], "packings_relaxed_with_the_potential": 174, "DFT's_other_packings_above_it_eV_per_molecule": [0.0, 0.0], "doubts": ["Some of these results are doubtful; see the notes after them."], "notes_on_the_results": {"doubts": ["Protons moved as it relaxed. In each cell the molecules have given none to the face, where by the equation they give 1. The values are of the relaxed structure.", "One of the face's Cu has moved by 1.3 Å under the layer, and the values include that change of the face."]}}], "between_the_densities": {"molecules_per_nm²_with_the_lowest_energy_per_molecule": {"rev-vdW-DF2": 3.23, "r²SCAN+rVV10": 3.23, "optB88-vdW": 3.23, "BEEF-vdW": 3.23}, "one_density_is_within_0.05_eV_of_the_lowest_in_every_method": true, "energy_of_each_added_molecule_eV": {"from 3.23 to 4.84 per nm²": {"rev-vdW-DF2": -0.9, "r²SCAN+rVV10": -1.0, "optB88-vdW": -1.2, "BEEF-vdW": -0.7}}, "note": "An added molecule's energy is a small difference between two layers, which magnifies their errors several times."}, "structure_of_one_layer": {"molecules_per_nm²": 3.23, "cell_Å": [[2.991, -5.181, 0.0], [2.991, 5.181, 0.0], [0.0, 0.0, 30.0]], "atoms_Å": ["O 3.50 1.74 1.00 held", "Cu 0.98 -0.50 2.22 held", "Cu 2.12 2.66 1.72 held", "Cu 1.95 -2.58 1.63 held", "Cu 3.38 0.08 1.69 held", "O 3.50 -1.71 2.11 held", "O 2.84 -4.79 3.47 held", "Cu 3.04 -1.50 3.91 held", "Cu 4.33 1.22 4.16 held", "Cu 1.33 1.23 4.21 held", "Cu 2.77 3.87 4.25 held", "O 2.84 2.11 4.84 held", "O 2.77 -1.36 5.78", "Cu 2.78 2.10 6.67", "Cu 1.28 -0.49 6.53", "Cu 4.25 -0.50 6.55", "Cu 2.77 -3.07 6.56", "O 5.76 0.37 7.26", "O 2.74 2.10 8.51", "Cu 2.98 5.42 9.12", "Cu 4.20 -2.19 9.07", "Cu 4.32 2.98 8.91", "Cu 2.77 0.30 8.91", "O 2.72 -1.34 9.77", "O 2.96 5.42 10.99", "C 3.64 5.05 11.99", "O 4.77 4.41 11.95", "C 3.13 5.37 13.37", "C 1.80 6.12 13.40", "H 3.93 5.93 13.88", "H 3.06 4.41 13.91", "H 1.50 6.32 14.44", "H 1.89 7.09 12.88", "H 1.01 5.55 12.91", "H 5.21 4.14 10.95"]}, "run_times": ["rev-vdW-DF2 relaxation of a molecule in VASP, with the learned potential PET-MAD-S choosing the steps, 2 runs (11 atoms): 170 to 171 s each on 32 vCPUs (AMD EPYC, Intel Xeon).", "single points of a molecule in VASP, in rev-vdW-DF2, optB88-vdW, BEEF-vdW (11 atoms): 216 s on 32 vCPUs (AMD EPYC).", "single points of a molecule in VASP, in r²SCAN+rVV10 (11 atoms): 245 s on 32 vCPUs (AMD EPYC).", "search over packings with the learned potential PET-MAD-S and D3, 6 runs (81 atoms): 420 to 1,558 s each on 32 vCPUs (AMD EPYC, Intel Xeon).", "rev-vdW-DF2 relaxation in VASP, with the learned potential PET-MAD-S choosing the steps, 4 runs (81 atoms): 716 to 1,617 s each on 32 vCPUs (AMD EPYC, Intel Xeon).", "rev-vdW-DF2 relaxation in VASP, with the learned potential PET-MAD-S choosing the steps, 7 runs (24 to 48 atoms): 405 to 3,743 s each on 16 vCPUs (AMD EPYC, Intel Xeon).", "single points in VASP, in rev-vdW-DF2, optB88-vdW, BEEF-vdW (81 atoms): 1,126 s on 32 vCPUs (AMD EPYC).", "single points in VASP, in r²SCAN+rVV10, 4 runs (24 to 81 atoms): 249 to 1,322 s each on 32 vCPUs (AMD EPYC).", "single points in VASP, in rev-vdW-DF2, with spin (81 atoms): 655 s on 32 vCPUs (AMD EPYC).", "single points in VASP, in rev-vdW-DF2, optB88-vdW, BEEF-vdW, 3 runs (24 to 48 atoms): 825 to 1,116 s each on 16 vCPUs (AMD EPYC, Intel Xeon).", "search over packings with the learned potential PET-MAD-S and D3, 6 runs (35 atoms): 181 to 247 s each on 16 vCPUs (AMD EPYC, Intel Xeon).", "single points in VASP, in rev-vdW-DF2, with spin (35 atoms): 456 s on 16 vCPUs (AMD EPYC)."]}